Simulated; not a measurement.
{"series": "Substitutional Nb at the 1/2⟨111⟩ 71° mixed dislocation in bcc elements", "what_changes": "the host", "about": "These values are gathered from the members' own records, and the series may have further members that aren't given here. A pair of members is compared in the methods that have both. The methods disagree on it if two put it in opposite orders, each by more than any stated margin, and it's otherwise too close to tell if one is within that margin. Signs are counted likewise. A percentage is null where the mean size is within the margin. Agreement between methods doesn't show that they're right.", "quantities": [{"quantity": "the binding energy at the best place found, in eV (positive for attraction)", "methods_and_checks": ["Plane-wave PAW DFT, on periodic arrays of dislocations 1 to 4 nm apart. PBEsol relaxed the structures, or RPBE those of Fe, Co and Ni, and the other methods are single points. This kind of calculation narrowly missed its check against measurements. r²SCAN gave 9 of 13 bindings within a factor of 1.5 (median error 18%), while H in Al, N in Fe, O in Ta and Ag in Al were 36 to 70% too weak. Differences between like cases had 13 of 16 signs right, but a median error of 53%, where 50% was allowed. That covers only the hosts Al, Fe, Ni, Cu, Ag, Ta and W."], "members": [{"member": "Mo", "PBEsol": 0.23, "r²SCAN": 0.27, "RPBE": 0.24}, {"member": "Ta", "PBEsol": 0.05, "r²SCAN": 0.05, "RPBE": 0.05}, {"member": "W", "PBEsol": 0.31, "r²SCAN": 0.37, "RPBE": 0.31}], "agreement": {"margin": 0.03, "all methods": {"on_each_member's_sign": {"agree": 3, "disagree": 0}, "on_each_pair's_order": {"agree": 3, "disagree": 0}}, "r²SCAN against PBEsol": {"on_each_member's_sign": {"agree": 3, "disagree": 0}, "on_each_pair's_order": {"agree": 3, "disagree": 0}, "mean_difference": 0.0333, "mean_absolute_difference_as_percent_of_the_mean_size": 16.9, "mean_absolute_difference_in_changes_between_members_as_percent_of_their_mean_size": 23.1}, "RPBE against PBEsol": {"on_each_member's_sign": {"agree": 3, "disagree": 0}, "on_each_pair's_order": {"agree": 3, "disagree": 0}, "mean_difference": 0.00333, "mean_absolute_difference_as_percent_of_the_mean_size": 1.7, "mean_absolute_difference_in_changes_between_members_as_percent_of_their_mean_size": 3.8}}}]}